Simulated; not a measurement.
{"series": "Selective deposition: Ru(EtCp)₂ [bis(ethylcyclopentadienyl)ruthenium] on a layer of each inhibitor on bare Cu(111)", "what_changes": "the inhibitor", "about": "These values are gathered from the members' own records, and the series may have further members that aren't given here. A pair of members is compared in the methods that have both. The methods disagree on it if two put it in opposite orders, each by more than any stated margin, and it's otherwise too close to tell if one is within that margin. Signs are counted likewise. A percentage is null where the mean size is within the margin. Agreement between methods doesn't show that they're right.", "quantities": [{"quantity": "the whole precursor's adsorption energy on the full layer, in eV", "methods_and_checks": ["Plane-wave PAW DFT on slabs in the DFT code. Learned potentials proposed the structures, r²SCAN+rVV10 converged them, and any other method is a single point on those. Energies have no zero-point terms. Each member has the fastest of its searched reactions, by transition-state theory at 250 °C and 10 Pa, so the sort can change along the series. A product can fall back until its by-product leaves, or until a further step uses it up, which is assumed to take a second. An H atom that splits off an arriving molecule on a metal is assumed not to return. The layer is one packing in a small periodic cell, on an ideal slab, and a missing molecule repeats in every cell. A real layer has a range of gaps, and boundaries and dirt, and can spread aside to make room. A co-reactant can also change it, as by hydrolysing a silane's remaining ligands. So these numbers don't say whether a real film grows. No barrier in a layer has been checked against a measurement. Forty cases on layers were searched again, from another seed and with twice the effort. In r²SCAN+rVV10, 76 bound states moved by 0.06 eV on average (5% of the binding), and three were lower by 0.2 to 0.9 eV. 126 reactions' tops moved by 0.15 eV (13% of their mean distance from the gas's level): 12 were lower by 0.2 to 1.3 eV, and 14 higher by 0.2 to 1.0. So the fastest rate at 250 °C moved over a hundredfold on 17 of 75 faces. Both searches share their potentials and their rules for sites, and can miss the same path. These are calculated steps on ideal slabs, and no forecast of whether or where a film grows, even where the methods agree. A rule that we built on such steps called 22 of 50 published cases of selective deposition rightly (44%), where always saying “no selectivity” gets 25."], "members": [{"member": "BuCCH [1-hexyne]", "r²SCAN+rVV10": -0.41, "rev-vdW-DF2": -0.36, "optB88-vdW": -0.57}, {"member": "BuCHCH₂ [1-hexene]", "r²SCAN+rVV10": -0.9, "rev-vdW-DF2": -0.77, "optB88-vdW": -1.1}, {"member": "BuSH [butanethiol]", "r²SCAN+rVV10": -0.45, "rev-vdW-DF2": -0.42, "optB88-vdW": -0.65}, {"member": "CF₃COOH [trifluoroacetic acid]", "note": "It's held by a transfer of charge, with no bond, and so this depends on its coverage.", "r²SCAN+rVV10": -0.92, "rev-vdW-DF2": -0.87, "optB88-vdW": -1.23}, {"member": "EtI [iodoethane]", "r²SCAN+rVV10": -0.73, "rev-vdW-DF2": -0.65, "optB88-vdW": -0.88}, {"member": "EtOH [ethanol]", "r²SCAN+rVV10": -0.58, "rev-vdW-DF2": -0.51, "optB88-vdW": -0.75}, {"member": "Et₂S [diethyl sulfide]", "r²SCAN+rVV10": -0.65, "rev-vdW-DF2": -0.6, "optB88-vdW": -0.86}, {"member": "Et₂S₂ [diethyl disulfide]", "r²SCAN+rVV10": -0.73, "rev-vdW-DF2": -0.63, "optB88-vdW": -0.95}, {"member": "HCOOH [formic acid]", "r²SCAN+rVV10": -0.99, "rev-vdW-DF2": -0.84, "optB88-vdW": -1.15}, {"member": "Hhfac [hexafluoroacetylacetone (enol)]", "r²SCAN+rVV10": -0.7, "rev-vdW-DF2": -0.44, "optB88-vdW": -0.78}, {"member": "IMe [1,3-dimethylimidazol-2-ylidene]", "r²SCAN+rVV10": -0.73, "rev-vdW-DF2": -0.61, "optB88-vdW": -0.86}, {"member": "IiPr [1,3-diisopropylimidazol-2-ylidene]", "r²SCAN+rVV10": -0.81, "rev-vdW-DF2": -0.68, "optB88-vdW": -0.99}, {"member": "MeSH [methanethiol]", "r²SCAN+rVV10": -0.75, "rev-vdW-DF2": -0.7, "optB88-vdW": -0.97}, {"member": "MeSO₃H [methanesulfonic acid]", "r²SCAN+rVV10": -0.66, "rev-vdW-DF2": -0.58, "optB88-vdW": -0.84}, {"member": "Si(nPr)Cl₃ [trichloro(propyl)silane]", "r²SCAN+rVV10": -0.85, "rev-vdW-DF2": -0.79, "optB88-vdW": -1.1}, {"member": "SiMe₂(nOct)(NMe₂) [(dimethylamino)dimethyl(octyl)silane]", "r²SCAN+rVV10": -0.75, "rev-vdW-DF2": -0.68, "optB88-vdW": -0.97}, {"member": "ethanedithiol [1,2-ethanedithiol]", "r²SCAN+rVV10": -0.74, "rev-vdW-DF2": -0.65, "optB88-vdW": -0.88}, {"member": "hexyne [3-hexyne]", "r²SCAN+rVV10": -0.67, "rev-vdW-DF2": -0.56, "optB88-vdW": -0.8}, {"member": "iPrOH [isopropanol]", "r²SCAN+rVV10": -0.62, "rev-vdW-DF2": -0.56, "optB88-vdW": -0.79}, {"member": "pyridine", "r²SCAN+rVV10": -0.63, "rev-vdW-DF2": -0.53, "optB88-vdW": -0.75}, {"member": "pyrrole", "r²SCAN+rVV10": -1.01, "rev-vdW-DF2": -0.93, "optB88-vdW": -1.24}, {"member": "tBuCOOH [pivalic acid]", "r²SCAN+rVV10": -0.55, "rev-vdW-DF2": -0.49, "optB88-vdW": -0.72}, {"member": "thiophene", "r²SCAN+rVV10": -0.84, "rev-vdW-DF2": -0.66, "optB88-vdW": -0.91}, {"member": "toluidine [p-toluidine]", "r²SCAN+rVV10": -0.63, "rev-vdW-DF2": -0.56, "optB88-vdW": -0.82}]}, {"quantity": "the energy of the fastest reaction's top on the full layer, from the reactants, in eV", "methods_and_checks": ["Plane-wave PAW DFT on slabs in the DFT code. Learned potentials proposed the structures, r²SCAN+rVV10 converged them, and any other method is a single point on those. Energies have no zero-point terms. Each member has the fastest of its searched reactions, by transition-state theory at 250 °C and 10 Pa, so the sort can change along the series. A product can fall back until its by-product leaves, or until a further step uses it up, which is assumed to take a second. An H atom that splits off an arriving molecule on a metal is assumed not to return. The layer is one packing in a small periodic cell, on an ideal slab, and a missing molecule repeats in every cell. A real layer has a range of gaps, and boundaries and dirt, and can spread aside to make room. A co-reactant can also change it, as by hydrolysing a silane's remaining ligands. So these numbers don't say whether a real film grows. No barrier in a layer has been checked against a measurement. Forty cases on layers were searched again, from another seed and with twice the effort. In r²SCAN+rVV10, 76 bound states moved by 0.06 eV on average (5% of the binding), and three were lower by 0.2 to 0.9 eV. 126 reactions' tops moved by 0.15 eV (13% of their mean distance from the gas's level): 12 were lower by 0.2 to 1.3 eV, and 14 higher by 0.2 to 1.0. So the fastest rate at 250 °C moved over a hundredfold on 17 of 75 faces. Both searches share their potentials and their rules for sites, and can miss the same path. These are calculated steps on ideal slabs, and no forecast of whether or where a film grows, even where the methods agree. A rule that we built on such steps called 22 of 50 published cases of selective deposition rightly (44%), where always saying “no selectivity” gets 25."], "members": [{"member": "BuCCH [1-hexyne]", "note": "Ru(EtCp)₂ → C₁₄H₁₇Ru* + H*, by C–H scission. Its top is a constrained structure, and no saddle.", "r²SCAN+rVV10": 3.95, "optB88-vdW": 3.9}, {"member": "BuCHCH₂ [1-hexene]", "note": "Ru(EtCp)₂ → C₁₄H₁₇Ru* + H*, by C–H scission.", "r²SCAN+rVV10": 0.72, "rev-vdW-DF2": 0.91, "optB88-vdW": 0.67}, {"member": "BuSH [butanethiol]", "note": "Ru(EtCp)₂ → C₁₄H₁₇Ru* + H*, by C–H scission. Its top is a constrained structure, and no saddle.", "r²SCAN+rVV10": 3.06, "rev-vdW-DF2": 3.0, "optB88-vdW": 2.58}, {"member": "CF₃COOH [trifluoroacetic acid]", "note": "The products of scission of its Ru–EtCp bond didn't keep their bonds as DFT relaxed them. The products of scission of one of its C–H bonds didn't keep their bonds as DFT relaxed them. The products of an attack at the O that anchors the inhibitor, with a ligand going to the face's Cu didn't keep their bonds as DFT relaxed them."}, {"member": "EtI [iodoethane]", "note": "Ru(EtCp)₂ → C₁₄H₁₇Ru* + H*, by C–H scission.", "r²SCAN+rVV10": 1.06, "rev-vdW-DF2": 1.28, "optB88-vdW": 1.11}, {"member": "EtOH [ethanol]", "note": "Ru(EtCp)₂ → C₁₄H₁₇Ru* + H*, by C–H scission. Somewhere on its path inhibitors have moved across the face, with no barrier calculated for that.", "r²SCAN+rVV10": 1.06, "rev-vdW-DF2": 1.29, "optB88-vdW": 1.1}, {"member": "Et₂S [diethyl sulfide]", "note": "Ru(EtCp)₂ → C₁₄H₁₇Ru* + H*, by C–H scission. Somewhere on its path inhibitors have moved across the face, with no barrier calculated for that.", "r²SCAN+rVV10": 1.08, "rev-vdW-DF2": 1.25, "optB88-vdW": 1.04}, {"member": "Et₂S₂ [diethyl disulfide]", "note": "Ru(EtCp)₂ → C₁₄H₁₇Ru* + H*, by C–H scission. Somewhere on its path inhibitors have moved across the face, with no barrier calculated for that.", "r²SCAN+rVV10": 0.88, "rev-vdW-DF2": 1.09, "optB88-vdW": 0.88}, {"member": "HCOOH [formic acid]", "note": "Ru(EtCp)₂ → C₁₄H₁₇Ru* + H*, by C–H scission. Somewhere on its path inhibitors have moved across the face, with no barrier calculated for that.", "r²SCAN+rVV10": 1.68, "rev-vdW-DF2": 1.86, "optB88-vdW": 1.69}, {"member": "Hhfac [hexafluoroacetylacetone (enol)]", "note": "Ru(EtCp)₂ → C₁₄H₁₇Ru* + H*, by C–H scission. Somewhere on its path inhibitors have moved across the face, with no barrier calculated for that.", "r²SCAN+rVV10": 0.84, "rev-vdW-DF2": 1.22, "optB88-vdW": 0.89}, {"member": "IMe [1,3-dimethylimidazol-2-ylidene]", "note": "Ru(EtCp)₂ → C₁₄H₁₇Ru* + H*, by C–H scission. Somewhere on its path inhibitors have moved across the face, with no barrier calculated for that.", "r²SCAN+rVV10": 1.74, "rev-vdW-DF2": 2.04, "optB88-vdW": 1.86}, {"member": "IiPr [1,3-diisopropylimidazol-2-ylidene]", "note": "Ru(EtCp)₂ → C₁₄H₁₇Ru* + H*, by C–H scission.", "r²SCAN+rVV10": 1.37, "rev-vdW-DF2": 1.72, "optB88-vdW": 1.43}, {"member": "MeSH [methanethiol]", "note": "Ru(EtCp)₂ → C₁₄H₁₇Ru* + H*, by C–H scission.", "r²SCAN+rVV10": 1.55, "rev-vdW-DF2": 1.53, "optB88-vdW": 1.22}, {"member": "MeSO₃H [methanesulfonic acid]", "note": "[CH₃O₃S]* + Ru(EtCp)₂ → EtCp* + [CH₃O₃S]Ru(EtCp), where the inhibitor's group is in square brackets. Its top is a constrained structure, and no saddle. The path was still rising at its top, so the true one may be higher, unless that rise was only the springs' strain.", "rev-vdW-DF2": 3.22, "optB88-vdW": 2.77}, {"member": "Si(nPr)Cl₃ [trichloro(propyl)silane]", "note": "Ru(EtCp)₂ → C₁₄H₁₇Ru* + H*, by C–H scission. Somewhere on its path inhibitors have moved across the face, with no barrier calculated for that.", "r²SCAN+rVV10": 0.65, "rev-vdW-DF2": 0.72, "optB88-vdW": 0.39}, {"member": "SiMe₂(nOct)(NMe₂) [(dimethylamino)dimethyl(octyl)silane]", "note": "Ru(EtCp)₂ → C₁₄H₁₇Ru* + H*, by C–H scission. Somewhere on its path inhibitors have moved across the face, with no barrier calculated for that.", "r²SCAN+rVV10": 1.04, "rev-vdW-DF2": 1.23, "optB88-vdW": 0.96}, {"member": "ethanedithiol [1,2-ethanedithiol]", "note": "[C₂H₄S₂]H* + Ru(EtCp)₂ → [C₂H₄S₂]Ru(EtCp)* + EtCpH, where the inhibitor's group is in square brackets.", "r²SCAN+rVV10": 1.04, "rev-vdW-DF2": 1.04, "optB88-vdW": 0.77}, {"member": "hexyne [3-hexyne]", "note": "Ru(EtCp)₂ → C₁₄H₁₇Ru* + H*, by C–H scission. Somewhere on its path inhibitors have moved across the face, with no barrier calculated for that.", "r²SCAN+rVV10": 1.15, "rev-vdW-DF2": 1.32, "optB88-vdW": 1.11}, {"member": "iPrOH [isopropanol]", "note": "Ru(EtCp)₂ → C₁₄H₁₇Ru* + H*, by C–H scission. Somewhere on its path inhibitors have moved across the face, with no barrier calculated for that.", "r²SCAN+rVV10": 1.34, "rev-vdW-DF2": 1.62, "optB88-vdW": 1.37}, {"member": "pyridine", "note": "Ru(EtCp)₂ → C₁₄H₁₇Ru* + H*, by C–H scission. Somewhere on its path inhibitors have moved across the face, with no barrier calculated for that.", "r²SCAN+rVV10": 1.96, "rev-vdW-DF2": 2.21, "optB88-vdW": 1.98}, {"member": "pyrrole", "note": "Ru(EtCp)₂ → C₁₄H₁₇Ru* + H*, by C–H scission. Its product has a RuC₁₄H₁₇ with no bond to the face or the layer. Whether that would stay wasn't calculated.", "r²SCAN+rVV10": 1.04, "rev-vdW-DF2": 1.08, "optB88-vdW": 0.72}, {"member": "tBuCOOH [pivalic acid]", "note": "Ru(EtCp)₂ → C₁₄H₁₇Ru* + H*, by C–H scission. Somewhere on its path inhibitors have moved across the face, with no barrier calculated for that.", "r²SCAN+rVV10": 1.51, "rev-vdW-DF2": 1.94, "optB88-vdW": 1.7}, {"member": "thiophene", "note": "Ru(EtCp)₂ → C₁₄H₁₇Ru* + H*, by C–H scission. Somewhere on its path inhibitors have moved across the face, with no barrier calculated for that.", "r²SCAN+rVV10": 2.11, "rev-vdW-DF2": 2.28, "optB88-vdW": 2.08}, {"member": "toluidine [p-toluidine]", "note": "Ru(EtCp)₂ → C₁₄H₁₇Ru* + H*, by C–H scission.", "r²SCAN+rVV10": 2.07, "rev-vdW-DF2": 2.16, "optB88-vdW": 1.87}]}, {"quantity": "the whole precursor's adsorption energy on the layer with one molecule missing, in eV", "methods_and_checks": ["Plane-wave PAW DFT on slabs in the DFT code. Learned potentials proposed the structures, r²SCAN+rVV10 converged them, and any other method is a single point on those. Energies have no zero-point terms. Each member has the fastest of its searched reactions, by transition-state theory at 250 °C and 10 Pa, so the sort can change along the series. A product can fall back until its by-product leaves, or until a further step uses it up, which is assumed to take a second. An H atom that splits off an arriving molecule on a metal is assumed not to return. The layer is one packing in a small periodic cell, on an ideal slab, and a missing molecule repeats in every cell. A real layer has a range of gaps, and boundaries and dirt, and can spread aside to make room. A co-reactant can also change it, as by hydrolysing a silane's remaining ligands. So these numbers don't say whether a real film grows. No barrier in a layer has been checked against a measurement. Forty cases on layers were searched again, from another seed and with twice the effort. In r²SCAN+rVV10, 76 bound states moved by 0.06 eV on average (5% of the binding), and three were lower by 0.2 to 0.9 eV. 126 reactions' tops moved by 0.15 eV (13% of their mean distance from the gas's level): 12 were lower by 0.2 to 1.3 eV, and 14 higher by 0.2 to 1.0. So the fastest rate at 250 °C moved over a hundredfold on 17 of 75 faces. Both searches share their potentials and their rules for sites, and can miss the same path. These are calculated steps on ideal slabs, and no forecast of whether or where a film grows, even where the methods agree. A rule that we built on such steps called 22 of 50 published cases of selective deposition rightly (44%), where always saying “no selectivity” gets 25."], "members": [{"member": "BuCCH [1-hexyne]", "r²SCAN+rVV10": -0.74, "rev-vdW-DF2": -0.63, "optB88-vdW": -1.0}, {"member": "BuCHCH₂ [1-hexene]", "r²SCAN+rVV10": -1.24, "rev-vdW-DF2": -1.04, "optB88-vdW": -1.41}, {"member": "BuSH [butanethiol]", "r²SCAN+rVV10": -0.77, "rev-vdW-DF2": -0.68, "optB88-vdW": -1.03}, {"member": "CF₃COOH [trifluoroacetic acid]", "note": "It's held by a transfer of charge, with no bond, and so this depends on its coverage.", "r²SCAN+rVV10": -1.11, "rev-vdW-DF2": -0.94, "optB88-vdW": -1.4}, {"member": "EtI [iodoethane]", "r²SCAN+rVV10": -1.12, "rev-vdW-DF2": -0.93, "optB88-vdW": -1.23}, {"member": "EtOH [ethanol]", "r²SCAN+rVV10": -0.77, "rev-vdW-DF2": -0.64, "optB88-vdW": -0.93}, {"member": "Et₂S [diethyl sulfide]", "r²SCAN+rVV10": -1.06, "rev-vdW-DF2": -0.84, "optB88-vdW": -1.18}, {"member": "Et₂S₂ [diethyl disulfide]", "r²SCAN+rVV10": -1.1, "rev-vdW-DF2": -0.92, "optB88-vdW": -1.25}, {"member": "HCOOH [formic acid]", "r²SCAN+rVV10": -0.97, "rev-vdW-DF2": -0.84, "optB88-vdW": -1.15}, {"member": "Hhfac [hexafluoroacetylacetone (enol)]", "r²SCAN+rVV10": -1.43, "rev-vdW-DF2": -1.1, "optB88-vdW": -1.51}, {"member": "IMe [1,3-dimethylimidazol-2-ylidene]", "r²SCAN+rVV10": -0.88, "rev-vdW-DF2": -0.73, "optB88-vdW": -1.03}, {"member": "IiPr [1,3-diisopropylimidazol-2-ylidene]", "r²SCAN+rVV10": -1.22, "rev-vdW-DF2": -1.03, "optB88-vdW": -1.36}, {"member": "MeSH [methanethiol]", "r²SCAN+rVV10": -0.91, "rev-vdW-DF2": -0.73, "optB88-vdW": -0.99}, {"member": "MeSO₃H [methanesulfonic acid]", "r²SCAN+rVV10": -0.84, "rev-vdW-DF2": -0.72, "optB88-vdW": -1.01}, {"member": "Si(nPr)Cl₃ [trichloro(propyl)silane]", "r²SCAN+rVV10": -1.28, "rev-vdW-DF2": -1.07, "optB88-vdW": -1.39}, {"member": "SiMe₂(nOct)(NMe₂) [(dimethylamino)dimethyl(octyl)silane]", "r²SCAN+rVV10": -1.37, "optB88-vdW": -1.57}, {"member": "ethanedithiol [1,2-ethanedithiol]", "r²SCAN+rVV10": -0.83, "rev-vdW-DF2": -0.75, "optB88-vdW": -1.05}, {"member": "hexyne [3-hexyne]", "r²SCAN+rVV10": -1.04, "rev-vdW-DF2": -0.89, "optB88-vdW": -1.19}, {"member": "iPrOH [isopropanol]", "r²SCAN+rVV10": -1.04, "rev-vdW-DF2": -0.83, "optB88-vdW": -1.14}, {"member": "pyridine", "r²SCAN+rVV10": -0.9, "rev-vdW-DF2": -0.79, "optB88-vdW": -1.12}, {"member": "pyrrole", "r²SCAN+rVV10": -1.11, "rev-vdW-DF2": -0.96, "optB88-vdW": -1.25}, {"member": "tBuCOOH [pivalic acid]", "r²SCAN+rVV10": -0.82, "rev-vdW-DF2": -0.39, "optB88-vdW": -0.8}, {"member": "thiophene", "r²SCAN+rVV10": -0.95, "rev-vdW-DF2": -0.82, "optB88-vdW": -1.11}, {"member": "toluidine [p-toluidine]", "r²SCAN+rVV10": -0.82, "rev-vdW-DF2": -0.72, "optB88-vdW": -1.02}]}, {"quantity": "the energy of the fastest reaction's top on the layer with one molecule missing, from the reactants, in eV", "methods_and_checks": ["Plane-wave PAW DFT on slabs in the DFT code. Learned potentials proposed the structures, r²SCAN+rVV10 converged them, and any other method is a single point on those. Energies have no zero-point terms. Each member has the fastest of its searched reactions, by transition-state theory at 250 °C and 10 Pa, so the sort can change along the series. A product can fall back until its by-product leaves, or until a further step uses it up, which is assumed to take a second. An H atom that splits off an arriving molecule on a metal is assumed not to return. The layer is one packing in a small periodic cell, on an ideal slab, and a missing molecule repeats in every cell. A real layer has a range of gaps, and boundaries and dirt, and can spread aside to make room. A co-reactant can also change it, as by hydrolysing a silane's remaining ligands. So these numbers don't say whether a real film grows. No barrier in a layer has been checked against a measurement. Forty cases on layers were searched again, from another seed and with twice the effort. In r²SCAN+rVV10, 76 bound states moved by 0.06 eV on average (5% of the binding), and three were lower by 0.2 to 0.9 eV. 126 reactions' tops moved by 0.15 eV (13% of their mean distance from the gas's level): 12 were lower by 0.2 to 1.3 eV, and 14 higher by 0.2 to 1.0. So the fastest rate at 250 °C moved over a hundredfold on 17 of 75 faces. Both searches share their potentials and their rules for sites, and can miss the same path. These are calculated steps on ideal slabs, and no forecast of whether or where a film grows, even where the methods agree. A rule that we built on such steps called 22 of 50 published cases of selective deposition rightly (44%), where always saying “no selectivity” gets 25."], "members": [{"member": "BuCCH [1-hexyne]", "note": "Ru(EtCp)₂ → C₁₄H₁₇Ru* + H*, by C–H scission. Somewhere on its path inhibitors have moved across the face, with no barrier calculated for that.", "r²SCAN+rVV10": 1.66, "rev-vdW-DF2": 2.06, "optB88-vdW": 1.78}, {"member": "BuCHCH₂ [1-hexene]", "note": "Ru(EtCp)₂ → C₁₄H₁₇Ru* + H*, by C–H scission.", "r²SCAN+rVV10": 0.1, "rev-vdW-DF2": 0.36, "optB88-vdW": 0.12}, {"member": "BuSH [butanethiol]", "note": "Ru(EtCp)₂ → C₁₄H₁₇Ru* + H*, by C–H scission.", "r²SCAN+rVV10": 1.67, "rev-vdW-DF2": 1.96, "optB88-vdW": 1.6}, {"member": "CF₃COOH [trifluoroacetic acid]", "note": "Ru(EtCp)₂ → C₁₄H₁₇Ru* + H*, by C–H scission.", "r²SCAN+rVV10": 0.48, "rev-vdW-DF2": 0.74, "optB88-vdW": 0.32}, {"member": "EtI [iodoethane]", "note": "Ru(EtCp)₂ → C₁₄H₁₇Ru* + H*, by C–H scission.", "r²SCAN+rVV10": -0.02, "rev-vdW-DF2": 0.21, "optB88-vdW": 0.01}, {"member": "EtOH [ethanol]", "note": "Ru(EtCp)₂ → C₁₄H₁₇Ru* + H*, by C–H scission. Somewhere on its path inhibitors have moved across the face, with no barrier calculated for that.", "r²SCAN+rVV10": 0.63, "rev-vdW-DF2": 0.97, "optB88-vdW": 0.72}, {"member": "Et₂S [diethyl sulfide]", "note": "Ru(EtCp)₂ → C₁₄H₁₇Ru* + H*, by C–H scission. Somewhere on its path inhibitors have moved across the face, with no barrier calculated for that.", "r²SCAN+rVV10": 0.29, "rev-vdW-DF2": 0.7, "optB88-vdW": 0.49}, {"member": "Et₂S₂ [diethyl disulfide]", "note": "Ru(EtCp)₂ → C₁₄H₁₇Ru* + H*, by C–H scission. Somewhere on its path inhibitors have moved across the face, with no barrier calculated for that.", "r²SCAN+rVV10": 0.09, "rev-vdW-DF2": 0.31, "optB88-vdW": 0.06}, {"member": "HCOOH [formic acid]", "note": "Ru(EtCp)₂ → C₁₄H₁₇Ru* + H*, by C–H scission.", "r²SCAN+rVV10": 0.8, "rev-vdW-DF2": 1.09, "optB88-vdW": 0.88}, {"member": "Hhfac [hexafluoroacetylacetone (enol)]", "note": "Ru(EtCp)₂ → C₁₄H₁₇Ru* + H*, by C–H scission. Somewhere on its path inhibitors have moved across the face, with no barrier calculated for that.", "r²SCAN+rVV10": 0.29, "rev-vdW-DF2": 0.73, "optB88-vdW": 0.42}, {"member": "IMe [1,3-dimethylimidazol-2-ylidene]", "note": "Ru(EtCp)₂ → C₁₄H₁₇Ru* + H*, by C–H scission.", "r²SCAN+rVV10": 0.83, "rev-vdW-DF2": 1.1, "optB88-vdW": 0.9}, {"member": "IiPr [1,3-diisopropylimidazol-2-ylidene]", "note": "Ru(EtCp)₂ → Ru(EtCp)* + EtCp*.", "r²SCAN+rVV10": 0.96, "rev-vdW-DF2": 1.26, "optB88-vdW": 0.95}, {"member": "MeSH [methanethiol]", "note": "Ru(EtCp)₂ → C₁₄H₁₇Ru* + H*, by C–H scission. Somewhere on its path inhibitors have moved across the face, with no barrier calculated for that.", "r²SCAN+rVV10": 0.87, "rev-vdW-DF2": 1.26, "optB88-vdW": 1.14}, {"member": "MeSO₃H [methanesulfonic acid]", "note": "Ru(EtCp)₂ → C₁₄H₁₇Ru* + H*, by C–H scission. Somewhere on its path inhibitors have moved across the face, with no barrier calculated for that.", "r²SCAN+rVV10": 0.96, "rev-vdW-DF2": 1.19, "optB88-vdW": 0.94}, {"member": "Si(nPr)Cl₃ [trichloro(propyl)silane]", "note": "Ru(EtCp)₂ → C₁₄H₁₇Ru* + H*, by C–H scission. Somewhere on its path inhibitors have moved across the face, with no barrier calculated for that.", "r²SCAN+rVV10": 0.04, "rev-vdW-DF2": 0.3, "optB88-vdW": -0.01}, {"member": "SiMe₂(nOct)(NMe₂) [(dimethylamino)dimethyl(octyl)silane]", "note": "Ru(EtCp)₂ → C₁₄H₁₇Ru* + H*, by C–H scission.", "r²SCAN+rVV10": 0.13, "rev-vdW-DF2": 0.44, "optB88-vdW": 0.19}, {"member": "ethanedithiol [1,2-ethanedithiol]", "note": "Ru(EtCp)₂ → C₁₄H₁₇Ru* + H*, by C–H scission. Somewhere on its path inhibitors have moved across the face, with no barrier calculated for that.", "r²SCAN+rVV10": 0.97, "rev-vdW-DF2": 1.17, "optB88-vdW": 0.9}, {"member": "hexyne [3-hexyne]", "note": "Ru(EtCp)₂ → C₁₄H₁₇Ru* + H*, by C–H scission. Somewhere on its path inhibitors have moved across the face, with no barrier calculated for that.", "r²SCAN+rVV10": 0.63, "rev-vdW-DF2": 0.92, "optB88-vdW": 0.69}, {"member": "iPrOH [isopropanol]", "note": "Ru(EtCp)₂ → C₁₄H₁₇Ru* + H*, by C–H scission. Somewhere on its path inhibitors have moved across the face, with no barrier calculated for that.", "r²SCAN+rVV10": 0.36, "rev-vdW-DF2": 0.67, "optB88-vdW": 0.44}, {"member": "pyridine", "note": "Ru(EtCp)₂ → C₁₄H₁₇Ru* + H*, by C–H scission.", "r²SCAN+rVV10": 1.16, "rev-vdW-DF2": 1.45, "optB88-vdW": 1.14}, {"member": "pyrrole", "note": "Ru(EtCp)₂ → C₁₄H₁₇Ru* + H*, by C–H scission.", "r²SCAN+rVV10": 0.58, "rev-vdW-DF2": 0.83, "optB88-vdW": 0.66}, {"member": "tBuCOOH [pivalic acid]", "note": "Ru(EtCp)₂ → C₁₄H₁₇Ru* + H*, by C–H scission. Somewhere on its path inhibitors have moved across the face, with no barrier calculated for that.", "r²SCAN+rVV10": 0.49, "rev-vdW-DF2": 0.83, "optB88-vdW": 0.48}, {"member": "thiophene", "note": "Ru(EtCp)₂ → C₁₄H₁₇Ru* + H*, by C–H scission.", "r²SCAN+rVV10": 0.96, "rev-vdW-DF2": 1.16, "optB88-vdW": 0.96}, {"member": "toluidine [p-toluidine]", "note": "Ru(EtCp)₂ → C₁₄H₁₇Ru* + H*, by C–H scission. Somewhere on its path inhibitors have moved across the face, with no barrier calculated for that.", "r²SCAN+rVV10": 0.45, "rev-vdW-DF2": 0.53, "optB88-vdW": 0.13}]}]}